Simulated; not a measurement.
{"title": "Ordered monolayers of R–Si(OH)₃ (R = octyl) on hydroxylated rutile SnO₂(110), with 4.7 terminal OH and 4.7 bridging OH per nm²", "method": "Plane-wave PAW DFT in VASP 6.6.1, at 0 K with no vibrations. rev-vdW-DF2 relaxed the structures, and r²SCAN+rVV10, optB88-vdW and BEEF-vdW are single points on those. The three vdW-DFs use VASP's recommended PAW datasets at 500 eV, and r²SCAN+rVV10 harder ones at 600 eV. The single points have real-space projectors, a dipole correction and on a metal a finer mesh of k-points than the relaxations. Smearing is Gaussian, of 0.15 eV on a metal and otherwise 0.03, and energies are extrapolated to none. At each density, rigid molecules with extended chains were packed from random starts, the learned potential PET-MAD-S with D3 relaxed and varied the best of those, and DFT relaxed the lowest few. The free molecule is the lowest of up to four conformers, with its chain extended.", "known_errors": "This kind of calculation missed our marks against measured monolayers, each of which was compared at its measured density, or else at the one with the lowest energy per molecule. For 33 layers the change of work function was off by 0.5 to 0.6 eV (69 to 87%, by the functional), mostly too negative, which is about as poor as guessing one value. Only 8 of those were measured from a clean face, and there rev-vdW-DF2 was off by 0.4 eV (56%). The tilts of 22 were off by 23° (109%), mostly too large. The thicknesses of 13 were off by 18%, and the densities of 18 by 19%, both mostly too small. The energies are unchecked. A second, harder search of 55 random layers found a packing over 0.1 eV lower for 3 of them, by up to 0.3 eV (16%). It moved their changes of work function, which depend strongly on the packing, by about 0.14 eV (12%) on average, and by up to 1.6 eV. Finer k-points moved 16 layers' energies by at most 0.02 eV (0.3% on average). The layer is a perfect crystal with at most three molecules in its cell, on a flat face. So small a cell can space the heads unevenly, which overstates a layer's crowding. A real layer has disordered chains, domains and pinholes, and may rebuild the face, as thiolates do on Cu, Ag and Au by binding adatoms. The search started from the stated form of the head, with acidic protons free to move, so another form may be lower. No barrier to forming the layer, or to its falling apart, was calculated. The energies leave out the entropy that a gas loses on binding, and any solvent, so they don't by themselves say which density forms. Its silanols aren't condensed with each other, as a real silane layer's partly are.", "face": {"name": "hydroxylated rutile SnO₂(110), with 4.7 terminal OH and 4.7 bridging OH per nm²", "made": "The slab was cut from the bulk crystal, with 4 trilayers, of which the lowest 2 are held. Water was split on it, at places that were sought with the learned potential PET-MAD and ranked in r²SCAN+rVV10. Its back has the same ending, which is held too. It keeps the lattice constants of r²SCAN+rVV10, and was relaxed again in each layer's own cell.", "caveat": "Binding on this face changes with the number of layers. On the bare slab, split water is bound about 0.1 eV (6%) more weakly than with five or six."}, "molecule": {"formula": "C₈H₂₀O₃Si", "smiles": "O[Si](O)(O)CCCCCCCC", "R": "octyl"}, "equation": "O–H* + R–Si(OH)₃ → O–Si(OH)₂R* + H₂O", "notation": "* marks what is on the face, and a negative energy is downhill from the clean face and the gas. A tilt is from the face's normal, and the thickness runs from the clean face's highest atom to each molecule's highest, both other than H, and is averaged over the cell's molecules. The change of work function is that of the vacuum level over the face, against that under the slab. It leaves out band bending.", "layers": [{"molecules_per_nm²": 4.66, "area_per_molecule_Å²": 21.5, "molecules_in_the_cell": 2, "k_points": "3×3", "energy_of_the_equation_per_molecule_eV": {"rev-vdW-DF2": -0.8, "r²SCAN+rVV10": -0.88, "optB88-vdW": -1.14, "BEEF-vdW": -0.24}, "energy_per_area_in_rev-vdW-DF2_eV_per_nm²": -3.7, "change_of_work_function_eV": {"rev-vdW-DF2": -0.05, "r²SCAN+rVV10": 0.01, "optB88-vdW": -0.04, "BEEF-vdW": -0.04}, "tilt_of_each_tail_degrees": [15, 16], "thickness_Å": 11.3, "gauche_bonds_within_the_cell's_tails": 0, "each_molecule's_bonds_to_the_face_Å": ["Si–O 1.66", "Si–O 1.71"], "packings_relaxed_with_the_potential": 80, "DFT's_other_packings_above_it_eV_per_molecule": [0.03, 0.04], "notes_on_the_results": {"doubts": ["Protons have made water of 1 of the face's own O in each cell, which stays in the layer."]}}, {"molecules_per_nm²": 3.11, "area_per_molecule_Å²": 32.2, "molecules_in_the_cell": 2, "k_points": "2×3", "energy_of_the_equation_per_molecule_eV": {"rev-vdW-DF2": -1.01, "r²SCAN+rVV10": -1.11, "optB88-vdW": -1.4, "BEEF-vdW": -0.63}, "energy_per_area_in_rev-vdW-DF2_eV_per_nm²": -3.1, "change_of_work_function_eV": {"rev-vdW-DF2": 0.21, "r²SCAN+rVV10": 0.26, "optB88-vdW": 0.22, "BEEF-vdW": 0.21}, "tilt_of_each_tail_degrees": [53, 58], "thickness_Å": 7.3, "gauche_bonds_within_the_cell's_tails": 0, "each_molecule's_bonds_to_the_face_Å": ["Si–O 1.72", "Si–O 1.66"], "packings_relaxed_with_the_potential": 80, "DFT's_other_packings_above_it_eV_per_molecule": [0.06, 0.1]}], "between_the_densities": {"molecules_per_nm²_with_the_lowest_energy_per_molecule": {"rev-vdW-DF2": 3.11, "r²SCAN+rVV10": 3.11, "optB88-vdW": 3.11, "BEEF-vdW": 3.11}, "one_density_is_within_0.05_eV_of_the_lowest_in_every_method": true, "energy_of_each_added_molecule_eV": {"from 3.11 to 4.66 per nm²": {"rev-vdW-DF2": -0.4, "r²SCAN+rVV10": -0.4, "optB88-vdW": -0.6, "BEEF-vdW": 0.5}}, "note": "An added molecule's energy is a small difference between two layers, which magnifies their errors several times."}, "structure_of_one_layer": {"molecules_per_nm²": 4.66, "cell_Å": [[-6.466, 3.666, 0.0], [-5.242, -3.666, 0.0], [0.0, 0.0, 48.0]], "atoms_Å": ["O -8.79 1.29 1.44 held", "H -8.26 1.98 1.00 held", "O -4.61 1.01 2.10 held", "H -5.14 1.76 1.69 held", "O -4.66 -1.71 3.24 held", "Sn -3.21 1.79 3.46 held", "Sn -9.05 1.78 3.39 held", "O -9.61 -0.20 3.63 held", "O -7.07 -1.06 4.74 held", "O -2.67 -1.76 5.45 held", "Sn -7.16 -0.93 6.80 held", "O -9.22 -0.77 6.71 held", "O -2.48 0.76 6.85 held", "Sn -7.77 2.74 6.74 held", "O -9.05 1.78 8.05 held", "O -7.22 -0.84 8.88", "Sn -8.50 -1.81 10.22", "O -2.07 0.18 10.06", "O -9.68 -0.13 10.24", "Sn -2.64 -1.80 10.12", "O -7.12 -0.95 11.51", "O -2.72 -1.67 12.18", "O -6.63 1.15 13.48", "Sn -7.22 -0.83 13.56", "Sn -3.98 -2.67 13.49", "O -2.51 0.85 13.73", "O -9.10 1.78 14.80", "H -8.33 0.55 15.42", "O -7.82 -0.34 15.56", "H -8.51 -1.06 15.79", "O -6.17 3.13 1.44 held", "H -10.88 0.14 1.00 held", "O -7.24 -0.82 2.10 held", "H -7.76 -0.08 1.69 held", "O -2.04 0.12 3.24 held", "Sn -5.83 -0.04 3.46 held", "Sn -6.43 3.61 3.39 held", "O -6.99 1.63 3.63 held", "O -4.45 0.78 4.74 held", "O -5.29 -3.59 5.45 held", "Sn -4.54 0.90 6.80 held", "O -6.59 1.06 6.71 held", "O -5.10 -1.07 6.85 held", "Sn -10.39 0.91 6.74 held", "O -6.43 3.61 8.05 held", "O -4.59 0.99 8.87", "Sn -5.86 0.03 10.19", "O -4.70 -1.66 10.06", "O -7.04 1.71 10.24", "Sn -5.26 -3.64 10.13", "O -4.51 0.85 11.55", "O -5.38 -3.50 12.24", "O -9.29 -0.71 13.30", "Sn -4.59 1.01 13.70", "Sn -1.38 -0.86 13.55", "O -5.18 -0.99 13.84", "O -6.39 3.58 14.92", "O -4.42 1.44 15.74", "Si -4.36 0.56 17.16", "O -5.91 0.19 17.64", "O -3.65 -0.89 16.87", "C -3.37 1.25 18.61", "C -4.00 1.17 20.01", "C -2.92 1.44 21.06", "C -3.39 1.44 22.52", "C -2.23 1.67 23.49", "C -2.63 1.66 24.96", "C -1.43 1.87 25.89", "C -1.80 1.87 27.38", "H -6.60 0.88 17.46", "H -3.39 -1.20 15.94", "H -3.00 2.27 18.42", "H -2.46 0.63 18.62", "H -4.83 1.89 20.12", "H -4.45 0.18 20.18", "H -2.13 0.68 20.94", "H -2.43 2.41 20.84", "H -3.89 0.48 22.75", "H -4.17 2.22 22.66", "H -1.46 0.89 23.31", "H -1.74 2.63 23.24", "H -3.12 0.71 25.21", "H -3.38 2.45 25.15", "H -0.93 2.82 25.64", "H -0.68 1.08 25.70", "H -0.92 2.01 28.01", "H -2.27 0.91 27.66", "H -2.52 2.67 27.61", "Si -6.68 3.77 16.59", "O -7.70 5.04 16.63", "O -7.50 2.41 17.08", "C -5.26 3.83 17.78", "C -5.70 4.47 19.11", "C -4.53 4.75 20.06", "C -4.98 4.90 21.51", "C -3.83 5.15 22.50", "C -4.30 5.13 23.95", "C -3.17 5.36 24.96", "C -3.67 5.31 26.41", "H -7.49 5.93 17.03", "H -8.49 2.52 17.17", "H -4.34 4.29 17.40", "H -5.02 2.78 18.00", "H -6.26 5.41 18.94", "H -6.41 3.78 19.61", "H -3.79 3.93 19.99", "H -3.99 5.66 19.73", "H -5.51 3.97 21.81", "H -5.73 5.71 21.59", "H -3.05 4.37 22.35", "H -3.35 6.11 22.27", "H -4.79 4.16 24.17", "H -5.08 5.90 24.10", "H -2.69 6.33 24.76", "H -2.39 4.59 24.82", "H -2.85 5.48 27.13", "H -4.13 4.34 26.64", "H -4.44 6.08 26.59"]}, "run_times": ["rev-vdW-DF2 relaxation of a molecule in VASP, with the learned potential PET-MAD-S choosing the steps (32 atoms): 605 s on 32 vCPUs (AMD EPYC).", "single points of a molecule in VASP, in rev-vdW-DF2, optB88-vdW, BEEF-vdW (32 atoms): 441 s on 32 vCPUs (AMD EPYC).", "single points of a molecule in VASP, in r²SCAN+rVV10 (32 atoms): 290 s on 32 vCPUs (AMD EPYC).", "rev-vdW-DF2 relaxation of a molecule in VASP, with the learned potential PET-MAD-S choosing the steps (3 atoms): 206 s on 8 vCPUs (AMD EPYC).", "single points of a molecule in VASP, in rev-vdW-DF2, optB88-vdW, BEEF-vdW (3 atoms): 410 s on 8 vCPUs (AMD EPYC).", "single points of a molecule in VASP, in r²SCAN+rVV10 (3 atoms): 295 s on 8 vCPUs (AMD EPYC).", "search over packings with the learned potential PET-MAD-S and D3, 2 runs (118 to 148 atoms): 668 to 1,067 s each on 32 vCPUs (AMD EPYC, Intel Xeon).", "rev-vdW-DF2 relaxation in VASP, with the learned potential PET-MAD-S choosing the steps, 12 runs (60 to 148 atoms): 476 to 2,130 s each on 32 vCPUs (AMD EPYC, Intel Xeon).", "single points in VASP, in rev-vdW-DF2, optB88-vdW, BEEF-vdW, 4 runs (60 to 148 atoms): 607 to 1,408 s each on 32 vCPUs (AMD EPYC, Intel Xeon).", "single points in VASP, in r²SCAN+rVV10, 4 runs (60 to 148 atoms): 1,516 to 3,773 s each on 32 vCPUs (AMD EPYC, Intel Xeon).", "single points in VASP, in rev-vdW-DF2, with spin, 2 runs (118 to 148 atoms): 1,210 to 1,672 s each on 32 vCPUs (AMD EPYC)."]}